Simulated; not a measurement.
{"formula": "Sc3Ni2Al", "space_group": "Fd-3m", "property": "orbital make-up of the electronic states", "method": {"name": "r²SCAN, with Löwdin's projections of the states", "program": "our DFT code", "known_error": "In our tests on 61 crystals, our DFT code and VASP agreed within 0.05 eV on a centre and 1 point on a share nine times in ten, but another choice of orbitals often changes a share by 10 to 60% of itself, and typically moves a centre by 0.1 eV, or by 0.3 for an early metal's d and 0.7 for a metal's p."}, "notes": ["Our DFT code projects the states on free atoms' orbitals, made orthogonal by Löwdin's method, and our own script averages over energy, so counts and shares are approximate.", "A shell's centre is the mean energy of the middle 80% of its filled states, over all its element's atoms, and its marks are the means around their 10% and 90% points. Its count includes its share of the bonds, so a formally empty shell has one too.", "Energies are from the Fermi level, and states are counted down to −12 eV, or −17 for Sc 3d and Al 3p. A shell may have gaps between its marks, so its centre is a mean and needn't be a level. Weight in a distant band can pull a mark far out, and the centre too.", "Densities of states are of both spins, and are converged to about 5%, except beside narrow peaks and in dips. Those at the Fermi level are averaged over about 0.1 eV, so beside a steep edge they take in its tail.", "The rest of the states lies in shells that aren't named, such as most elements' outer s, or in no orbital, as between the atoms. Most metals' empty p shells aren't projected on, so their neighbours' counts and shares take in part of that weight.", "The d shell of Sc is wide enough to take in part of the neighbours' states, so its weight in the filled states and at the Fermi level can be too high."], "caution": "The crystal's structure or ground state is in some doubt; see the notes after the results.", "values": {"filled_shells": {"Sc 3d": {"electrons_per_atom": 1.9, "centre_eV": -1.39, "lower_mark_eV": -3.4, "upper_mark_eV": -0.3}, "Ni 3d": {"electrons_per_atom": 8.8, "centre_eV": -2.03, "lower_mark_eV": -3.1, "upper_mark_eV": -1.2}, "Al 3p": {"electrons_per_atom": 2.7, "centre_eV": -2.85, "lower_mark_eV": -5.2, "upper_mark_eV": -0.4}}, "states_at_the_fermi_level_per_eV_per_atom": 0.69, "mean_states_per_eV_per_atom_in_ranges_from_the_fermi_level": {"−1.5 to 0 eV": 0.9, "−0.3 to 0 eV": 0.65, "0 to 0.3 eV": 0.71, "0 to 1.5 eV": 0.9}, "shares_at_the_fermi_level_percent": {"Sc 3d": 48, "Al 3p": 18, "Ni 3d": 13, "the rest": 21}, "states_at_the_fermi_level_per_eV_per_atom_of_its_element": {"Sc 3d": 0.67, "Ni 3d": 0.26, "Al 3p": 0.73}}, "structure": {"origin_choice": 2, "cell": {"a": 11.719}, "sites": [["Sc", "48f", 0.4293, 0.125, 0.125], ["Ni", "32e", 0.2064, 0.2064, 0.2064], ["Al", "16c", 0, 0, 0]], "relaxed_in": "r²SCAN", "starting_structure": "a guess, made by putting other elements into another crystal's structure, and relaxing or resizing it with learned potentials"}, "ground_state": {"method": "r²SCAN", "program": "our DFT code", "energy_above_hull_meV_per_atom": 5, "magnetic_order": "none"}, "notes_on_the_results": {"notes": ["Within 1.5 eV of the Fermi level the density of states, per eV and atom and averaged over about 0.1 eV, is highest (1.53) at the lower end of that range. Within 1.5 eV of the Fermi level it is lowest (0.39) at +0.40 eV.", "The remaining notes are on the crystal's structure and ground state.", "Learned potentials relaxed some other structures of this formula and put them higher, and DFT didn't calculate them, so one may still be lower."]}, "run_times": {"this_property": ["Our DFT code, r²SCAN single point with density of states (24 atoms, 6×6×6 k-mesh, 10×10×10 k-mesh for the density of states): 38 s on 16 vCPUs (AMD EPYC)."]}}